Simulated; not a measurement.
{"formula": "YNiGa2Al4", "space_group": "P4/mmm", "property": "orbital make-up of the electronic states", "method": {"name": "r²SCAN, with Löwdin's projections of the states", "program": "our DFT code", "known_error": "In our tests on 61 crystals, our DFT code and VASP agreed within 0.05 eV on a centre and 1 point on a share nine times in ten, but another choice of orbitals often changes a share by 10 to 60% of itself, and typically moves a centre by 0.1 eV, or by 0.3 for an early metal's d and 0.7 for a metal's p."}, "notes": ["Our DFT code projects the states on free atoms' orbitals, made orthogonal by Löwdin's method, and our own script averages over energy, so counts and shares are approximate.", "A shell's centre is the mean energy of the middle 80% of its filled states, over all its element's atoms, and its marks are the means around their 10% and 90% points. Its count includes its share of the bonds, so a formally empty shell has one too.", "Energies are from the Fermi level, and states are counted down to −12 eV, or −17 for Y 4d, Ga 4s, Ga 4p and Al 3p. A shell may have gaps between its marks, so its centre is a mean and needn't be a level. Weight in a distant band can pull a mark far out, and the centre too.", "Densities of states are of both spins, and are converged to about 5%, except beside narrow peaks and in dips. Those at the Fermi level are averaged over about 0.1 eV, so beside a steep edge they take in its tail.", "The rest of the states lies in shells that aren't named, such as most elements' outer s, or in no orbital, as between the atoms. Most metals' empty p shells aren't projected on, so their neighbours' counts and shares take in part of that weight.", "The d shell of Y is wide enough to take in part of the neighbours' states, so its weight in the filled states and at the Fermi level can be too high."], "structure": {"cell": {"a": 4.088, "c": 8.211}, "sites": [["Y", "1a", 0, 0, 0], ["Ni", "1b", 0, 0, 0.5], ["Ga", "2h", 0.5, 0.5, 0.1453], ["Al", "4i", 0, 0.5, 0.3375]], "relaxed_in": "r²SCAN", "starting_structure": "a guess, made by putting other elements into a known structure and scaling its cell"}, "values": {"filled_shells": {"Y 4d": {"electrons_per_atom": 2.1, "centre_eV": -2.73, "lower_mark_eV": -7.4, "upper_mark_eV": -0.6}, "Ni 3d": {"electrons_per_atom": 8.9, "centre_eV": -2.75, "lower_mark_eV": -3.9, "upper_mark_eV": -1.7}, "Ga 4s": {"electrons_per_atom": 1.0, "centre_eV": -7.6, "lower_mark_eV": -10.1, "upper_mark_eV": -3.1}, "Ga 4p": {"electrons_per_atom": 2.5, "centre_eV": -3.55, "lower_mark_eV": -7.6, "upper_mark_eV": -1.1}, "Al 3p": {"electrons_per_atom": 2.1, "centre_eV": -4.06, "lower_mark_eV": -8.6, "upper_mark_eV": -1.0}}, "states_at_the_fermi_level_per_eV_per_atom": 0.18, "mean_states_per_eV_per_atom_in_ranges_from_the_fermi_level": {"−1.5 to 0 eV": 0.29, "−0.3 to 0 eV": 0.21, "0 to 0.3 eV": 0.15, "0 to 1.5 eV": 0.35}, "shares_at_the_fermi_level_percent": {"Al 3p": 36, "Ga 4p": 25, "Y 4d": 18, "Ni 3d": 5, "Ga 4s": 3, "the rest": 13}, "states_at_the_fermi_level_per_eV_per_atom_of_its_element": {"Y 4d": 0.26, "Ni 3d": 0.077, "Ga 4s": 0.02, "Ga 4p": 0.17, "Al 3p": 0.13}}, "ground_state": {"method": "r²SCAN", "program": "our DFT code", "energy_above_hull_meV_per_atom": 0, "magnetic_order": "none"}, "notes_on_the_results": {"notes": ["Within 1.5 eV of the Fermi level the density of states, per eV and atom and averaged over about 0.1 eV, is highest (0.62) at +1.10 eV. Within 1.5 eV of the Fermi level it is lowest (0.14) at +0.25 eV."]}, "run_times": {"this_property": ["Our DFT code, r²SCAN single point with density of states (8 atoms, 405 k-points, 2,048-point k-mesh for the density of states): 9 s on 16 vCPUs (AMD EPYC)."]}}